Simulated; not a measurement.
{"property": "nucleation of a metal on a surface: a small cluster, flat against heaped", "metal": "Cu", "atoms": 6, "substrate": "monolayer WS₂", "series": ["Cu clusters on monolayer WS₂, by the number of atoms", "Clusters of 6 atoms on monolayer WS₂, by the metal", "Clusters of 6 Cu atoms, by the substrate"], "slab": "It's one free-standing layer. Its cell has 48 atoms.", "method": "Plane-wave PAW DFT, with a dipole correction, a 2×2 k-mesh and 0.03 eV of Gaussian smearing, from which the energies are extrapolated to none. r²SCAN+rVV10 (cutoff 450 eV) chose the structures. PBEsol (420 eV) and rev-vdW-DF2 (420 eV) relaxed those again wherever they give a value, with no wider search. Each of these has its own lattice constant. HSE06+D3(BJ) (420 eV) gives single points on r²SCAN+rVV10's structures. In the DFT code each final energy had a search for lower electronic states with collinear spins, which doesn't try every magnetic order. There is no spin–orbit, zero-point or thermal term, and no vibrations were calculated. The free atom is in each method's lowest state, which needn't be the real atom's.", "search": "The learned potentials PET-MAD-S v1.6.0 and PET-OMat-S v1.0.0 (with D3) and a third one relaxed 546 random, grown and altered starts, and any that split or came within 4.3 Å of its periodic image was dropped. r²SCAN+rVV10 at 450 eV on a 1×1 k-mesh shifted off Γ began to relax 19 of their low structures, and went on with 8, of which 3 had the full settings. A potential also chose some of the relaxations' steps, but every structure here ends on DFT's own forces (at most 0.06 eV/Å, or 0.08 in the other relaxed methods).", "definitions": "A cluster is heaped if an atom sits on top of others, or stands over 1.2 Å above one and clearly further from the slab, so an upright one counts. Any other is called flat, and can be tilted, puckered or even three-dimensional. Either may be a saddle. One under which a bond of the slab has parted counts apart, as reacted. Reactions, alloying and defects weren't searched for. But for their difference, the energies are of the lower of flat and heaped, and a positive binding is a gain.", "known_errors": "This method missed our own marks against measurements. In r²SCAN+rVV10, dimers' binding on metals had a median error of 47% (0.09 eV; always guessing the measured median gives 34%), too strong in 6 of 14, with the right sign in 10 of 11 changes over 0.1 eV. Lone atoms' binding, nearly all on metals, had a median error of 26% (0.53 eV; always guessing the measured median gives 15%), too strong in 21 of 26, with the right sign in 48 of 62 changes over 0.1 eV. Whether the flat cluster of six is the lower gave the observed wetting in 50 of 59 pairs, and wrongly said 'wets' in 9 and 'does not wet' in 0, while guessing that metals alone are wetted gets 50. No nitride, silica or passivated face was among these. A search of twice the effort from another seed, on 25 random pairs of this sort, ended over 0.1 eV lower for 8 of 129 structures and as much higher for 1 (by at most 1.2 eV, or 11% of that one's binding against free atoms). It found 6 forms that the first hadn't, and missed 3. With a denser mesh (and a metal one layer thicker) or a wider sheet, the binding per atom of 12 clusters of four against free atoms moved by at most 0.09 eV (2%). Heaped less flat moved by at most 0.11 eV (10% of its mean size), but for one case whose new search missed the lowest heap, by 2.0 eV.", "note": "Its flat form's atoms differ in height by 0.8 Å, so that form isn't a level layer.", "energies_eV": {"heaped less flat, for the whole cluster (positive if flat is lower)": {"r²SCAN+rVV10": -0.25, "PBEsol": -0.28, "rev-vdW-DF2": -0.16, "HSE06+D3(BJ)": -0.17}, "binding per atom, against lone adatoms": {"r²SCAN+rVV10": 1.15, "PBEsol": 1.1, "rev-vdW-DF2": 1.16, "HSE06+D3(BJ)": 1.15}, "binding of the last atom, against a lone adatom": {"r²SCAN+rVV10": 1.94, "PBEsol": 1.98, "rev-vdW-DF2": 1.87}, "energy per atom over the bulk metal": {"r²SCAN+rVV10": 1.54, "PBEsol": 1.46, "rev-vdW-DF2": 1.32}, "binding per atom, against free atoms": {"r²SCAN+rVV10": 2.6, "PBEsol": 2.62, "rev-vdW-DF2": 2.28, "HSE06+D3(BJ)": 2.24}, "binding against two clusters, of 4 and 2 atoms": {"r²SCAN+rVV10": 2.56, "PBEsol": 2.52, "rev-vdW-DF2": 2.22, "HSE06+D3(BJ)": 2.36}, "binding against two clusters, of 3 and 3 atoms": {"r²SCAN+rVV10": 2.98, "PBEsol": 2.88, "rev-vdW-DF2": 2.68}}, "agreement_on_the_sign": {"heaped less flat, for the whole cluster (positive if flat is lower)": "all 4 DFT methods agree", "binding per atom, against lone adatoms": "all 4 DFT methods agree"}, "structures_in_r²SCAN+rVV10": {"surface_cell_ang": [[12.68, 0.0], [6.34, 10.98]], "flat": {"shape": "three-dimensional", "raised_atoms": 0, "distances_between_neighbours_ang": [2.35, 2.35, 2.36, 2.36, 2.37, 2.37, 2.37, 2.38, 2.38], "each_atom's_nearest_in_the_slab_ang": ["S 2.28", "S 2.29", "S 2.24", "S 2.25", "S 2.87", "S 2.25"], "heights_over_the_clean_slab's_highest_atom_but_H_ang": [2.24, 2.25, 2.02, 2.0, 2.82, 2.0], "largest_move_of_a_slab_atom_but_H_ang": 0.02, "bader_charge_e": 0.62, "atoms'_Hirshfeld_moments_muB": [0.0, 0.0, 0.0, 0.0, 0.0, 0.0], "moment_of_the_cell_muB": 0.0, "highest_filled_and_lowest_empty_level_on_the_mesh_from_the_vacuum_eV": [-5.02, -3.94], "binding_within_the_cluster_lifted_off_and_frozen_eV": 12.15, "binding_of_that_frozen_cluster_to_the_slab_eV": 3.2, "distance_to_its_periodic_image_ang": 8.0, "atoms_from_its_middle_ang": ["Cu -0.01 1.38 0.02", "Cu -1.20 -0.68 0.03", "Cu -2.37 1.36 -0.20", "Cu 2.35 1.19 -0.22", "Cu 1.08 -0.62 0.60", "Cu 0.14 -2.63 -0.22"], "nearest_slab_atoms_ang": ["S -3.19 1.84 -2.22", "S 3.14 1.83 -2.22", "S -0.01 -3.63 -2.22", "S -0.02 1.85 -2.21", "S -1.61 -0.91 -2.21", "S 1.57 -0.91 -2.21"]}, "heaped": {"shape": "three-dimensional", "raised_atoms": 1, "distances_between_neighbours_ang": [2.34, 2.35, 2.35, 2.35, 2.36, 2.4, 2.41, 2.41, 2.46, 2.54], "each_atom's_nearest_in_the_slab_ang": ["S 3.16", "S 2.24", "S 2.26", "S 2.51, S 2.56", "S 2.33", "S 2.22"], "heights_over_the_clean_slab's_highest_atom_but_H_ang": [3.1, 2.08, 2.06, 1.9, 1.94, 2.09], "largest_move_of_a_slab_atom_but_H_ang": 0.05, "bader_charge_e": 0.69, "atoms'_Hirshfeld_moments_muB": [0.0, 0.0, 0.0, 0.0, 0.0, 0.0], "moment_of_the_cell_muB": 0.0, "highest_filled_and_lowest_empty_level_on_the_mesh_from_the_vacuum_eV": [-4.92, -3.97], "binding_within_the_cluster_lifted_off_and_frozen_eV": 12.22, "binding_of_that_frozen_cluster_to_the_slab_eV": 3.39, "distance_to_its_periodic_image_ang": 8.7, "atoms_from_its_middle_ang": ["Cu 0.03 -0.06 0.91", "Cu 1.31 1.62 -0.12", "Cu -2.04 -0.50 -0.14", "Cu -0.16 -2.07 -0.30", "Cu 1.97 -0.70 -0.25", "Cu -1.10 1.71 -0.11"], "nearest_slab_atoms_ang": ["S -1.44 2.33 -2.21", "S 1.71 2.32 -2.20", "S -3.01 -0.44 -2.18", "S 3.27 -0.45 -2.17", "S -1.41 -3.15 -2.18", "S 0.13 -0.41 -2.23", "S 1.71 -3.16 -2.20"]}}, "states_in_HSE06+D3(BJ)": {"flat": {"moment_of_the_cell_muB": 0.0, "highest_filled_and_lowest_empty_level_on_the_mesh_from_the_vacuum_eV": [-5.02, -3.69]}, "heaped": {"moment_of_the_cell_muB": 0.0, "highest_filled_and_lowest_empty_level_on_the_mesh_from_the_vacuum_eV": [-4.91, -3.71]}, "clean slab": {"band_edges_from_the_vacuum_on_a_3x3_mesh_through_Gamma_eV": [-6.12, -3.79]}, "D3's_part_of_heaped_less_flat_which_can_jump_with_coordination_eV": -0.04}, "beyond_DFT": "A repeat in the RPA gave no value.", "lone_adatom": {"binding_against_the_free_atom_eV": {"r²SCAN+rVV10": 1.45, "PBEsol": 1.52, "rev-vdW-DF2": 1.12, "HSE06+D3(BJ)": 1.09}, "in_r²SCAN+rVV10": {"each_atom's_nearest_in_the_slab_ang": ["S 2.25, S 2.25, S 2.25"], "heights_over_the_clean_slab's_highest_atom_but_H_ang": [1.28], "largest_move_of_a_slab_atom_but_H_ang": 0.07, "bader_charge_e": 0.36, "atoms'_Hirshfeld_moments_muB": [0.4], "moment_of_the_cell_muB": 1.0, "highest_filled_and_lowest_empty_level_on_the_mesh_from_the_vacuum_eV": [-4.29, -3.83]}}, "free_atom's_unpaired_electrons": {"r²SCAN+rVV10": 1.0, "PBEsol": 1.0, "rev-vdW-DF2": 1.0, "HSE06+D3(BJ)": 1.0}, "bulk_metal_cohesive_energy_eV": {"r²SCAN+rVV10": 4.14, "PBEsol": 4.08, "rev-vdW-DF2": 3.6}, "clean_slab_in_r²SCAN+rVV10": {"band_edges_from_the_vacuum_on_a_3x3_mesh_through_Gamma_eV": [-5.95, -3.98]}, "other_runs": "Those of the lone adatom, the clean slab and the other references are in this pair's record of two atoms, and each smaller cluster's in its own.", "run_times": ["relaxations with a learned potential, and not DFT, 5 runs (54 atoms): 1 to 20 s each on one shared H100.", "search for a cluster's structures on the learned potential PET-MAD-S v1.6.0 (54 atoms): 298 s on 8 vCPUs (Intel Xeon).", "search for a cluster's structures on the learned potential PET-OMat-S v1.0.0 (54 atoms): 208 s on 8 vCPUs (AMD EPYC).", "r²SCAN+rVV10 points of a first look at a cluster, in the DFT code, 10 runs (54 atoms): 61 to 229 s each on 8 vCPUs (AMD EPYC, Intel Xeon).", "r²SCAN+rVV10 points of a first look at a cluster (first steps chosen on PET-MAD-S v1.6.0, corrected to them), in the DFT code, 4 runs (54 atoms): 68 to 251 s each on 8 vCPUs (AMD EPYC, Intel Xeon).", "r²SCAN+rVV10 points of a first look at a cluster (first steps chosen on PET-OMat-S v1.0.0, corrected to them), in the DFT code, 5 runs (54 atoms): 63 to 284 s each on 8 vCPUs (AMD EPYC, Intel Xeon).", "r²SCAN+rVV10 points that relax a cluster, in the DFT code, 4 runs (54 atoms): 43 to 286 s each on 8 vCPUs (AMD EPYC, Intel Xeon).", "r²SCAN+rVV10 points that relax a cluster (first steps chosen on PET-OMat-S v1.0.0, corrected to them), in the DFT code (54 atoms): 89 s on 8 vCPUs (Intel Xeon).", "r²SCAN+rVV10 points that relax a cluster (first steps chosen on PET-MAD-S v1.6.0, corrected to them), in the DFT code (54 atoms): 216 s on 8 vCPUs (Intel Xeon).", "r²SCAN+rVV10 points that relax a cluster, with the search for lower states, in the DFT code, 3 runs (54 atoms): 365 to 1,412 s each on 16 vCPUs (Intel Xeon).", "PBEsol points that relax a cluster, with the search for lower states, in the DFT code, 2 runs (54 atoms): 230 to 501 s each on 16 vCPUs (Intel Xeon).", "rev-vdW-DF2 points that relax a cluster, with the search for lower states, in the DFT code, 2 runs (54 atoms): 143 to 432 s each on 16 vCPUs (Intel Xeon).", "HSE06+D3(BJ) single point of a cluster on its slab, with the search for lower states, in the DFT code, 2 runs (54 atoms): 547 to 603 s each on 32 vCPUs (AMD EPYC).", "r²SCAN+rVV10 single points of a cluster lifted off its slab, with the search for lower states, in the DFT code, 2 runs (6 atoms): 190 to 214 s each on 8 vCPUs (Intel Xeon).", "RPA single points on PBEsol's orbitals in the DFT code, with no result as it ran out of memory: 210 s on 4 vCPUs (Intel Xeon)."]}